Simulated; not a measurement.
{"formula": "Zr10Ge6C", "space_group": "P-31m", "property": "Bader charges", "method": {"name": "r²SCAN, with Bader's analysis of the density", "program": "our DFT code", "known_error": "In our tests on over 100 crystals, our DFT code's and VASP's mean charges of an element differed by 0.01 e in the median, and by about 0.3 e at most, in perchlorates, where our DFT code's match a calculation with all the electrons."}, "notes": ["Sites are numbered by element in the order of the structure's list, and are given only where an element's atoms differ by 0.05 e or more.", "A Bader charge is not an oxidation state: in a salt it's usually smaller, and in an alloy it also counts how the atoms share the space.", "Our own script averages the atoms' charges, and gives any maximum of the density on a bond between two like atoms of a non-metal or metalloid to those atoms.", "Electrons between the atoms, as in an electride, count as an atom's unless the density has a maximum there."], "values": {"mean_charges_e": {"Zr": 1.29, "Ge": -1.79, "C": -2.1}, "charges_of_unlike_sites_e": {"Zr1": 1.12, "Zr2": 1.15, "Zr3": 1.39}, "mean_basin_volumes_Å3": {"Zr": 15.7, "Ge": 24.3, "C": 14.8}}, "structure": {"cell": {"a": 8.046, "c": 5.661}, "sites": [["Zr", "2c", "1/3", "2/3", 0], ["Zr", "2d", "1/3", "2/3", 0.5], ["Zr", "6k", 0.2398, 0, 0.24], ["Ge", "6k", 0.396, 0, 0.7478], ["C", "1a", 0, 0, 0]], "relaxed_in": "r²SCAN", "starting_structure": "a guess, made by putting other elements into another crystal's structure, and relaxing or resizing it with learned potentials"}, "ground_state": {"method": "r²SCAN", "program": "our DFT code", "energy_above_hull_meV_per_atom": 0, "magnetic_order": "none"}, "run_times": {"this_property": ["Our DFT code, r²SCAN single point with Bader charges (17 atoms, 324 k-points): 15 s on 16 vCPUs (AMD EPYC)."]}}